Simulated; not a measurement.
{"formula": "Li2ZnAt4", "space_group": "I-42m", "property": "Bader charges", "method": {"name": "r²SCAN+rVV10, with Bader's analysis of the density", "program": "our DFT code", "known_error": "In our tests on over 100 crystals, our DFT code's and VASP's mean charges of an element differed by 0.01 e in the median, and by about 0.3 e at most, in perchlorates, where our DFT code's match a calculation with all the electrons."}, "notes": ["A Bader charge is not an oxidation state: in a salt it's usually smaller, and in an alloy it also counts how the atoms share the space.", "Our own script averages the atoms' charges, and gives any maximum of the density on a bond between two like atoms of a non-metal or metalloid to those atoms.", "The values leave out spin–orbit coupling.", "The remaining notes are on the crystal's structure and ground state.", "Nearly all the compounds of At from which the hull is built are copies of like elements' compounds, so a missing competing phase is likelier than usual.", "Spin–orbit coupling, left out unless a result names it, is strong in At. In our r²SCAN tests it raised four astatides' formation energies by 0.2 eV per At atom, lowered KAtF₄'s by as much, and narrowed the astatides' gaps by up to 0.9 eV.", "The gap in r²SCAN+rVV10 is typically 20 to 30% too narrow, by our tests.", "With spin–orbit coupling a gap in r²SCAN+rVV10 is usually too narrow, so it needn't be nearer the real one than the gap without."], "caution": "The crystal's structure or ground state is in some doubt; see the notes after the results.", "values": {"mean_charges_e": {"Li": 0.88, "Zn": 0.7, "At": -0.62}, "mean_basin_volumes_Å3": {"Li": 4.2, "Zn": 17.3, "At": 58.5}}, "structure": {"cell": {"a": 6.479, "c": 12.403}, "sites": [["Li", "4d", 0, 0.5, 0.25], ["Zn", "2a", 0, 0, 0], ["At", "8i", 0.2514, 0.2514, 0.1163]], "relaxed_in": "r²SCAN+rVV10", "starting_structure": "a guess, made by putting other elements into another crystal's structure, with its cell estimated from like compounds, by learned potentials and a fit to DFT's volumes"}, "ground_state": {"method": "r²SCAN+rVV10", "program": "our DFT code", "energy_above_hull_meV_per_atom": 14, "magnetic_order": "none"}, "notes_on_the_results": {"notes": ["The remaining notes are on the crystal's structure and ground state.", "Another structure of this formula, one built by analogy with a form of Li₂ZnI₄, in space group Pnma, lies 10 meV per atom below the crystal."]}, "run_times": {"this_property": ["Our DFT code, r²SCAN+rVV10 single point with Bader charges (7 atoms, 147 k-points): 17 s on 4 vCPUs (AMD EPYC)."]}}